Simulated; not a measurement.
{"series": "Adsorption of the methylaluminium chlorides on bare α-Al₂O₃(0001)", "what_changes": "the number of Cl", "about": "These values are gathered from the members' own records, and the series may have further members that aren't given here. A pair of members is compared in the methods that have both. The methods disagree on it if two put it in opposite orders, each by more than any stated margin, and it's otherwise too close to tell if one is within that margin. Signs are counted likewise. A percentage is null where the mean size is within the margin. Agreement between methods doesn't show that they're right.", "quantities": [{"quantity": "adsorption energy, in eV", "methods_and_checks": ["Plane-wave PAW DFT, with one adsorbate in a periodic slab's cell. A learned potential proposed the poses, r²SCAN+rVV10 relaxed the best, and the other functionals took its lowest structure, which they relaxed again on metals and left as it was elsewhere, so another form may be lower in them. Each value is for the lowest structure found in which the adsorbate stays whole, counted from the clean slab and the free adsorbate, and is negative for binding. A member that reacted in every start, or in effect in its lowest structure, is missing. Reactions weren't searched for and no barrier was calculated, so a member with no remark on a lower product may be only metastable too. Members can also differ in their cell, as each one's coverage shows, and unlike surfaces in their slab's thickness and in how fully they're ended."], "members": [{"member": "AlMe3", "note": "0.7 per nm²; Al bonded to the surface's O at 1.91 Å; counted from the monomer, though its vapour can be largely dimers; the search also met a lower product of a reaction, at -4.42 eV in r²SCAN+rVV10; its class is unchecked against measurements", "r²SCAN+rVV10": -3.96, "rev-vdW-DF2": -3.52, "RPBE-D3": -3.42, "HSE06-D3": -4.04, "ωB97M-V": -3.85}, {"member": "AlMe2Cl", "note": "0.7 per nm²; Al bonded to the surface's O at 1.86 Å; counted from the monomer, though its vapour can be largely dimers; its class is unchecked against measurements", "r²SCAN+rVV10": -4.46, "rev-vdW-DF2": -4.02, "RPBE-D3": -3.88, "HSE06-D3": -4.56, "ωB97M-V": -4.36}, {"member": "AlMeCl2", "note": "0.7 per nm²; Al bonded to the surface's O at 1.86 Å; counted from the monomer, though its vapour can be largely dimers; its class is unchecked against measurements", "r²SCAN+rVV10": -5.03, "rev-vdW-DF2": -4.6, "RPBE-D3": -4.43, "HSE06-D3": -5.17, "ωB97M-V": -4.97}, {"member": "AlCl3", "note": "0.7 per nm²; Al bonded to the surface's O at 1.88 Å; counted from the monomer, though its vapour can be largely dimers; its class is unchecked against measurements", "r²SCAN+rVV10": -5.7, "rev-vdW-DF2": -5.29, "RPBE-D3": -5.08, "HSE06-D3": -5.88, "ωB97M-V": -5.67}], "agreement": {"margin": 0.05, "all methods": {"on_each_member's_sign": {"agree": 4, "disagree": 0}, "on_each_pair's_order": {"agree": 6, "disagree": 0}}, "rev-vdW-DF2 against r²SCAN+rVV10": {"on_each_member's_sign": {"agree": 4, "disagree": 0}, "on_each_pair's_order": {"agree": 6, "disagree": 0}, "mean_difference": 0.43, "mean_absolute_difference_as_percent_of_the_mean_size": 9.0, "mean_absolute_difference_in_changes_between_members_as_percent_of_their_mean_size": 1.7}, "RPBE-D3 against r²SCAN+rVV10": {"on_each_member's_sign": {"agree": 4, "disagree": 0}, "on_each_pair's_order": {"agree": 6, "disagree": 0}, "mean_difference": 0.585, "mean_absolute_difference_as_percent_of_the_mean_size": 12.2, "mean_absolute_difference_in_changes_between_members_as_percent_of_their_mean_size": 4.5}, "HSE06-D3 against r²SCAN+rVV10": {"on_each_member's_sign": {"agree": 4, "disagree": 0}, "on_each_pair's_order": {"agree": 6, "disagree": 0}, "mean_difference": -0.125, "mean_absolute_difference_as_percent_of_the_mean_size": 2.6, "mean_absolute_difference_in_changes_between_members_as_percent_of_their_mean_size": 5.9}, "ωB97M-V against r²SCAN+rVV10": {"on_each_member's_sign": {"agree": 4, "disagree": 0}, "on_each_pair's_order": {"agree": 6, "disagree": 0}, "mean_difference": 0.075, "mean_absolute_difference_as_percent_of_the_mean_size": 1.6, "mean_absolute_difference_in_changes_between_members_as_percent_of_their_mean_size": 4.8}}}]}